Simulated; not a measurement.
{"formula": "Mg9Si5", "space_group": "R-3", "property": "Bader charges", "method": {"name": "r²SCAN, with Bader's analysis of the density", "program": "our DFT code", "known_error": "In our tests on over 100 crystals, our DFT code's and VASP's mean charges of an element differed by 0.01 e in the median, and by about 0.3 e at most, in perchlorates, where our DFT code's match a calculation with all the electrons."}, "notes": ["Sites are numbered by element in the order of the structure's list, and are given only where an element's atoms differ by 0.05 e or more.", "A Bader charge is not an oxidation state: in a salt it's usually smaller, and in an alloy it also counts how the atoms share the space.", "Our own script averages the atoms' charges, and gives any maximum of the density on a bond between two like atoms of a non-metal or metalloid to those atoms."], "caution": "The crystal's structure or ground state is in some doubt; see the notes after the results.", "values": {"mean_charges_e": {"Mg": 1.54, "Si": -2.78}, "charges_of_unlike_sites_e": {"Si1": -2.13, "Si2": -2.14, "Si3": -3.2}, "mean_basin_volumes_Å3": {"Mg": 7.0, "Si": 42.1}}, "structure": {"cell": {"a": 12.355, "c": 12.43}, "sites": [["Mg", "18f", 0.073, 0.2344, 0.0822], ["Mg", "18f", 0.0764, 0.2272, 0.7514], ["Mg", "18f", 0.0757, 0.2338, 0.416], ["Si", "6c", 0, 0, 0.1478], ["Si", "6c", 0, 0, 0.3492], ["Si", "18f", 0.0011, 0.337, 0.2499]], "relaxed_in": "r²SCAN", "starting_structure": "a guess, made by putting other elements into another crystal's structure, and relaxing or resizing it with learned potentials"}, "ground_state": {"method": "r²SCAN", "program": "our DFT code", "energy_above_hull_meV_per_atom": 69, "magnetic_order": "none"}, "notes_on_the_results": {"notes": ["The remaining notes are on the crystal's structure and ground state.", "In r²SCAN, a gap as narrow as this crystal's is often half the real one, or less."]}, "run_times": {"this_property": ["Our DFT code, r²SCAN single point with Bader charges (28 atoms, 81 k-points): 10 s on 16 vCPUs (AMD EPYC)."]}}